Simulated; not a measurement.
{"series": "Ordered monolayers: R = undecyl; bare RuAl(110); 3.99 molecules per nm²", "what_changes": "the head", "about": "These values are gathered from the members' own records, and the series may have further members that aren't given here. A pair of members is compared in the methods that have both. The methods disagree on it if two put it in opposite orders, each by more than any stated margin, and it's otherwise too close to tell if one is within that margin. Signs are counted likewise. A percentage is null where the mean size is within the margin. Agreement between methods doesn't show that they're right.", "quantities": [{"quantity": "the energy of the equation, per molecule, in eV", "methods_and_checks": ["Plane-wave PAW DFT in VASP 6.6.1, at 0 K with no vibrations. rev-vdW-DF2 relaxed the structures, and r²SCAN+rVV10, optB88-vdW and BEEF-vdW are single points on those. These calculations missed our marks against measured monolayers, as their changes of work function are off by 69 to 87%, mostly too negative, and their energies are unchecked. A second, harder search of 55 random layers found a packing over 0.1 eV lower for 3 of them, by up to 0.3 eV (16%). It moved their changes of work function, which depend strongly on the packing, by about 0.14 eV (12%) on average, and by up to 1.6 eV."], "members": [{"member": "R–COOH → RCOO* + ½ H₂", "rev-vdW-DF2": -2.19, "r²SCAN+rVV10": -2.22, "optB88-vdW": -2.67, "BEEF-vdW": -1.82}, {"member": "R–PO(OH)₂ → RPO₃H* + ½ H₂", "rev-vdW-DF2": -2.73, "r²SCAN+rVV10": -2.87, "optB88-vdW": -3.25, "BEEF-vdW": -2.01}, {"member": "R–SH → RS* + ½ H₂", "rev-vdW-DF2": -3.03, "r²SCAN+rVV10": -3.14, "optB88-vdW": -3.3, "BEEF-vdW": -2.47}], "agreement": {"margin": 0.1, "all methods": {"on_each_member's_sign": {"agree": 3, "disagree": 0}, "on_each_pair's_order": {"agree": 2, "disagree": 0, "too_close_to_tell": 1}}, "r²SCAN+rVV10 against rev-vdW-DF2": {"on_each_member's_sign": {"agree": 3, "disagree": 0}, "on_each_pair's_order": {"agree": 3, "disagree": 0}, "mean_difference": -0.0933, "mean_absolute_difference_as_percent_of_the_mean_size": 3.5, "mean_absolute_difference_in_changes_between_members_as_percent_of_their_mean_size": 13.1}, "optB88-vdW against rev-vdW-DF2": {"on_each_member's_sign": {"agree": 3, "disagree": 0}, "on_each_pair's_order": {"agree": 2, "disagree": 0, "too_close_to_tell": 1}, "mean_difference": -0.423, "mean_absolute_difference_as_percent_of_the_mean_size": 16.0, "mean_absolute_difference_in_changes_between_members_as_percent_of_their_mean_size": 29.8}, "BEEF-vdW against rev-vdW-DF2": {"on_each_member's_sign": {"agree": 3, "disagree": 0}, "on_each_pair's_order": {"agree": 3, "disagree": 0}, "mean_difference": 0.55, "mean_absolute_difference_as_percent_of_the_mean_size": 20.8, "mean_absolute_difference_in_changes_between_members_as_percent_of_their_mean_size": 41.7}}}, {"quantity": "the change of work function, in eV", "methods_and_checks": ["Plane-wave PAW DFT in VASP 6.6.1, at 0 K with no vibrations. rev-vdW-DF2 relaxed the structures, and r²SCAN+rVV10, optB88-vdW and BEEF-vdW are single points on those. These calculations missed our marks against measured monolayers, as their changes of work function are off by 69 to 87%, mostly too negative, and their energies are unchecked. A second, harder search of 55 random layers found a packing over 0.1 eV lower for 3 of them, by up to 0.3 eV (16%). It moved their changes of work function, which depend strongly on the packing, by about 0.14 eV (12%) on average, and by up to 1.6 eV."], "members": [{"member": "R–COOH → RCOO* + ½ H₂", "rev-vdW-DF2": -1.36, "r²SCAN+rVV10": -1.4, "optB88-vdW": -1.32, "BEEF-vdW": -1.25}, {"member": "R–PO(OH)₂ → RPO₃H* + ½ H₂", "rev-vdW-DF2": -1.08, "r²SCAN+rVV10": -1.08, "optB88-vdW": -1.04, "BEEF-vdW": -0.97}, {"member": "R–SH → RS* + ½ H₂", "rev-vdW-DF2": -1.19, "r²SCAN+rVV10": -1.21, "optB88-vdW": -1.15, "BEEF-vdW": -1.07}], "agreement": {"margin": 0.3, "all methods": {"on_each_member's_sign": {"agree": 3, "disagree": 0}, "on_each_pair's_order": {"agree": 0, "disagree": 0, "too_close_to_tell": 3}}, "r²SCAN+rVV10 against rev-vdW-DF2": {"on_each_member's_sign": {"agree": 3, "disagree": 0}, "on_each_pair's_order": {"agree": 0, "disagree": 0, "too_close_to_tell": 3}, "mean_difference": -0.02, "mean_absolute_difference_as_percent_of_the_mean_size": 1.7, "mean_absolute_difference_in_changes_between_members_as_percent_of_their_mean_size": null}, "optB88-vdW against rev-vdW-DF2": {"on_each_member's_sign": {"agree": 3, "disagree": 0}, "on_each_pair's_order": {"agree": 0, "disagree": 0, "too_close_to_tell": 3}, "mean_difference": 0.04, "mean_absolute_difference_as_percent_of_the_mean_size": 3.3, "mean_absolute_difference_in_changes_between_members_as_percent_of_their_mean_size": null}, "BEEF-vdW against rev-vdW-DF2": {"on_each_member's_sign": {"agree": 3, "disagree": 0}, "on_each_pair's_order": {"agree": 0, "disagree": 0, "too_close_to_tell": 3}, "mean_difference": 0.113, "mean_absolute_difference_as_percent_of_the_mean_size": 9.4, "mean_absolute_difference_in_changes_between_members_as_percent_of_their_mean_size": null}}}]}